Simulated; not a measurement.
{"series": "Reactions of Ru(C2H5)Cp(CO)2 in the gas: exchange at Ru–C2H5", "what_changes": "the other molecule", "about": "These values are gathered from the members' own records, and the series may have further members that aren't given here. A pair of members is compared in the methods that have both. The methods disagree on it if two put it in opposite orders, each by more than any stated margin, and it's otherwise too close to tell if one is within that margin. Signs are counted likewise. A percentage is null where the mean size is within the margin. Agreement between methods doesn't show that they're right.", "quantities": [{"quantity": "the reaction's enthalpy at 298 K, in kJ/mol", "methods_and_checks": ["Single points in def2-TZVPD in PySCF, on ωB97X-D3(BJ) structures (or in a few cases ωB97X-V's) that the learned potential OrbMol-v2 proposed, with harmonic thermal terms. Each is one reaction of free molecules in the gas, which was listed by rule, and the pair may react faster in another way. Against measurements on small molecules, ωB97M-V missed three of our five marks. Its reaction enthalpies are off by 7 kJ/mol on average (8%) in 27 cases with no transition metal, which passed, and by 20 (24%) in 14 with one, which missed. Its 16 rates of abstraction are off threefold on average, which passed. Its 12 other rates are off twentyfold, and their changes between like cases by 106%, which missed. The worst are its only two of transition metals: Ti(NMe2)4 with NH3 is ten million times too slow, for no known reason, and Fe(CO)4 with H2, which changes spin, 20,000 times too fast. Its 20 activation energies are off by 7 kJ/mol (42%), which missed. In that order CCSD(T), which lacks that Ti case, is off by 6%, 16%, elevenfold, eightfold and 21%. Four more cases have no calculated rate. Nearly all the rates are of silanes and germanes, and none is of Mo, W, Ru, Rh or Ir, nor of an exchange between centres, a silylation, an addition to an oxo or a transfer of O."], "members": [{"member": "Ru(C2H5)Cp(CO)2 + (CH3)2NNH2 → Ru(CH3N(CH3)NH)Cp(CO)2 + C2H6 (Cp is cyclopentadienyl, C5H5)", "note": "Its own record has doubts.", "ωB97M-V": 8.8, "PW6B95-D3(BJ)": -4.0, "PBE0-D3(BJ)": -0.4, "r²SCAN-D4": -16.9}, {"member": "Ru(C2H5)Cp(CO)2 + (CH3)3CNH2 → Ru((CH3)3CNH)Cp(CO)2 + C2H6 (Cp is cyclopentadienyl, C5H5)", "note": "Its own record has doubts.", "ωB97M-V": 26.2, "PW6B95-D3(BJ)": 21.1, "PBE0-D3(BJ)": 26.5, "r²SCAN-D4": 17.9}, {"member": "Ru(C2H5)Cp(CO)2 + Al(CH3)2Cl → RuCpCl(CO)2 + Al(C2H5)(CH3)2 (Cp is cyclopentadienyl, C5H5)", "ωB97M-V": 83.9, "PW6B95-D3(BJ)": 86.5, "PBE0-D3(BJ)": 89.8, "r²SCAN-D4": 97.7}, {"member": "Ru(C2H5)Cp(CO)2 + Al(CH3)3 → Ru(CH3)Cp(CO)2 + Al(C2H5)(CH3)2 (Cp is cyclopentadienyl, C5H5)", "note": "Its own record has doubts.", "ωB97M-V": 13.1, "PW6B95-D3(BJ)": 13.4, "PBE0-D3(BJ)": 12.8, "r²SCAN-D4": 15.1}, {"member": "Ru(C2H5)Cp(CO)2 + Al(N(CH3)2)3 → Ru(N(CH3)2)Cp(CO)2 + Al(N(CH3)2)2(C2H5) (Cp is cyclopentadienyl, C5H5)", "ωB97M-V": 108.8, "PW6B95-D3(BJ)": 108.1, "PBE0-D3(BJ)": 106.9, "r²SCAN-D4": 102.1}, {"member": "Ru(C2H5)Cp(CO)2 + AlCl3 → RuCpCl(CO)2 + Al(C2H5)Cl2 (Cp is cyclopentadienyl, C5H5)", "ωB97M-V": 46.1, "PW6B95-D3(BJ)": 48.3, "PBE0-D3(BJ)": 51.3, "r²SCAN-D4": 60.8}, {"member": "Ru(C2H5)Cp(CO)2 + AlH(CH3)2 → RuHCp(CO)2 + Al(C2H5)(CH3)2 (Cp is cyclopentadienyl, C5H5)", "ωB97M-V": -60.3, "PW6B95-D3(BJ)": -57.0, "PBE0-D3(BJ)": -60.3, "r²SCAN-D4": -57.6}, {"member": "Ru(C2H5)Cp(CO)2 + AlH3 → RuHCp(CO)2 + AlH2(C2H5) (Cp is cyclopentadienyl, C5H5)", "ωB97M-V": -60.3, "PW6B95-D3(BJ)": -57.8, "PBE0-D3(BJ)": -60.9, "r²SCAN-D4": -58.3}, {"member": "Ru(C2H5)Cp(CO)2 + AlI3 → RuCpI(CO)2 + Al(C2H5)I2 (Cp is cyclopentadienyl, C5H5)", "ωB97M-V": -12.6, "PW6B95-D3(BJ)": -8.2, "PBE0-D3(BJ)": -6.1, "r²SCAN-D4": 4.4}, {"member": "Ru(C2H5)Cp(CO)2 + BCl3 → RuCpCl(CO)2 + BCl2CH2CH3 (Cp is cyclopentadienyl, C5H5)", "ωB97M-V": -41.5, "PW6B95-D3(BJ)": -37.2, "PBE0-D3(BJ)": -33.7, "r²SCAN-D4": -27.4}, {"member": "Ru(C2H5)Cp(CO)2 + BH3 → RuHCp(CO)2 + BH2CH2CH3 (Cp is cyclopentadienyl, C5H5)", "note": "Its own record has doubts.", "ωB97M-V": -81.9, "PW6B95-D3(BJ)": -79.6, "PBE0-D3(BJ)": -84.3, "r²SCAN-D4": -80.8}, {"member": "Ru(C2H5)Cp(CO)2 + CH3CH(CH3)OH → Ru(CH3CH(CH3)O)Cp(CO)2 + C2H6 (Cp is cyclopentadienyl, C5H5)", "note": "Its own record has doubts.", "ωB97M-V": 10.0, "PW6B95-D3(BJ)": 7.4, "PBE0-D3(BJ)": 16.7, "r²SCAN-D4": 4.4}, {"member": "Ru(C2H5)Cp(CO)2 + CH3CH2OH → Ru(CH3CH2O)Cp(CO)2 + C2H6 (Cp is cyclopentadienyl, C5H5)", "note": "Its own record has doubts.", "ωB97M-V": 8.7, "PW6B95-D3(BJ)": 4.7, "PBE0-D3(BJ)": 12.4, "r²SCAN-D4": -2.7}, {"member": "Ru(C2H5)Cp(CO)2 + CH3OH → Ru(CH3O)Cp(CO)2 + C2H6 (Cp is cyclopentadienyl, C5H5)", "note": "Its own record has doubts.", "ωB97M-V": 10.5, "PW6B95-D3(BJ)": 6.2, "PBE0-D3(BJ)": 13.9, "r²SCAN-D4": -1.4}, {"member": "Ru(C2H5)Cp(CO)2 + CH3SH → Ru(CH3S)Cp(CO)2 + C2H6 (Cp is cyclopentadienyl, C5H5)", "ωB97M-V": -81.6, "PW6B95-D3(BJ)": -85.6, "PBE0-D3(BJ)": -82.9, "r²SCAN-D4": -79.7}, {"member": "Ru(C2H5)Cp(CO)2 + GeH4 → RuHCp(CO)2 + GeH3CH2CH3 (Cp is cyclopentadienyl, C5H5)", "note": "Its own record has doubts.", "ωB97M-V": -51.3, "PW6B95-D3(BJ)": -48.1, "PBE0-D3(BJ)": -51.7, "r²SCAN-D4": -47.1}, {"member": "Ru(C2H5)Cp(CO)2 + H2O2 → Ru(OOH)Cp(CO)2 + C2H6 (Cp is cyclopentadienyl, C5H5)", "ωB97M-V": -18.5, "PW6B95-D3(BJ)": -22.4, "PBE0-D3(BJ)": -12.7, "r²SCAN-D4": -32.0}, {"member": "Ru(C2H5)Cp(CO)2 + HBr → RuCpBr(CO)2 + C2H6 (Cp is cyclopentadienyl, C5H5)", "ωB97M-V": -124.5, "PW6B95-D3(BJ)": -126.8, "PBE0-D3(BJ)": -120.0, "r²SCAN-D4": -113.9}, {"member": "Ru(C2H5)Cp(CO)2 + HCOOH → Ru(HCOO)Cp(CO)2 + C2H6 (Cp is cyclopentadienyl, C5H5)", "note": "Its own record has doubts.", "ωB97M-V": -56.5, "PW6B95-D3(BJ)": -57.0, "PBE0-D3(BJ)": -44.4, "r²SCAN-D4": -53.9}, {"member": "Ru(C2H5)Cp(CO)2 + HCl → RuCpCl(CO)2 + C2H6 (Cp is cyclopentadienyl, C5H5)", "note": "Its own record has doubts.", "ωB97M-V": -98.2, "PW6B95-D3(BJ)": -99.7, "PBE0-D3(BJ)": -91.9, "r²SCAN-D4": -89.5}, {"member": "Ru(C2H5)Cp(CO)2 + HI → RuCpI(CO)2 + C2H6 (Cp is cyclopentadienyl, C5H5)", "ωB97M-V": -145.7, "PW6B95-D3(BJ)": -149.9, "PBE0-D3(BJ)": -144.8, "r²SCAN-D4": -134.7}, {"member": "Ru(C2H5)Cp(CO)2 + HN(CH3)2 → Ru(N(CH3)2)Cp(CO)2 + C2H6 (Cp is cyclopentadienyl, C5H5)", "note": "Its own record has doubts.", "ωB97M-V": 17.7, "PW6B95-D3(BJ)": 14.4, "PBE0-D3(BJ)": 18.7, "r²SCAN-D4": 7.3}, {"member": "Ru(C2H5)Cp(CO)2 + N2H4 → Ru(NH2NH)Cp(CO)2 + C2H6 (Cp is cyclopentadienyl, C5H5)", "note": "Its own record has doubts.", "ωB97M-V": 12.2, "PW6B95-D3(BJ)": 4.0, "PBE0-D3(BJ)": 6.8, "r²SCAN-D4": -8.9}, {"member": "Ru(C2H5)Cp(CO)2 + PH3 → Ru(PH2)Cp(CO)2 + C2H6 (Cp is cyclopentadienyl, C5H5)", "note": "Its own record has doubts.", "ωB97M-V": -91.7, "PW6B95-D3(BJ)": -97.0, "PBE0-D3(BJ)": -98.6, "r²SCAN-D4": -91.9}, {"member": "Ru(C2H5)Cp(CO)2 + Si2Cl6 → Ru(SiCl3)Cp(CO)2 + SiCl3CH2CH3 (Cp is cyclopentadienyl, C5H5)", "note": "Its own record has doubts.", "ωB97M-V": -193.6, "PW6B95-D3(BJ)": -180.2, "PBE0-D3(BJ)": -179.9, "r²SCAN-D4": -172.2}, {"member": "Ru(C2H5)Cp(CO)2 + Si2H6 → Ru(SiH3)Cp(CO)2 + SiH3CH2CH3 (Cp is cyclopentadienyl, C5H5)", "note": "Its own record has doubts.", "ωB97M-V": -124.4, "PW6B95-D3(BJ)": -117.3, "PBE0-D3(BJ)": -116.8, "r²SCAN-D4": -111.5}, {"member": "Ru(C2H5)Cp(CO)2 + Si2H6 → RuHCp(CO)2 + CH3CH2SiH2SiH3 (Cp is cyclopentadienyl, C5H5)", "note": "Its own record has doubts.", "ωB97M-V": -63.2, "PW6B95-D3(BJ)": -59.5, "PBE0-D3(BJ)": -63.9, "r²SCAN-D4": -59.1}, {"member": "Ru(C2H5)Cp(CO)2 + SiCl4 → RuCpCl(CO)2 + SiCl3CH2CH3 (Cp is cyclopentadienyl, C5H5)", "note": "Its own record has doubts.", "ωB97M-V": -30.4, "PW6B95-D3(BJ)": -27.3, "PBE0-D3(BJ)": -25.1, "r²SCAN-D4": -17.4}, {"member": "Ru(C2H5)Cp(CO)2 + SiH(CH3)3 → RuHCp(CO)2 + Si(CH2CH3)(CH3)3 (Cp is cyclopentadienyl, C5H5)", "note": "Its own record has doubts.", "ωB97M-V": -69.6, "PW6B95-D3(BJ)": -63.8, "PBE0-D3(BJ)": -68.6, "r²SCAN-D4": -64.5}, {"member": "Ru(C2H5)Cp(CO)2 + SiH2Cl2 → Ru(SiHCl2)Cp(CO)2 + C2H6 (Cp is cyclopentadienyl, C5H5)", "note": "Its own record has doubts.", "ωB97M-V": -156.8, "PW6B95-D3(BJ)": -158.4, "PBE0-D3(BJ)": -160.9, "r²SCAN-D4": -150.2}, {"member": "Ru(C2H5)Cp(CO)2 + SiH2Cl2 → RuCpCl(CO)2 + SiH2ClCH2CH3 (Cp is cyclopentadienyl, C5H5)", "note": "Its own record has doubts.", "ωB97M-V": -10.5, "PW6B95-D3(BJ)": -7.6, "PBE0-D3(BJ)": -5.0, "r²SCAN-D4": 2.1}, {"member": "Ru(C2H5)Cp(CO)2 + SiH2Cl2 → RuHCp(CO)2 + SiHCl2CH2CH3 (Cp is cyclopentadienyl, C5H5)", "note": "Its own record has doubts.", "ωB97M-V": -85.6, "PW6B95-D3(BJ)": -80.7, "PBE0-D3(BJ)": -85.4, "r²SCAN-D4": -81.3}, {"member": "Ru(C2H5)Cp(CO)2 + SiH2I2 → RuCpI(CO)2 + SiH2ICH2CH3 (Cp is cyclopentadienyl, C5H5)", "note": "Its own record has doubts.", "ωB97M-V": -78.1, "PW6B95-D3(BJ)": -73.8, "PBE0-D3(BJ)": -71.3, "r²SCAN-D4": -61.1}, {"member": "Ru(C2H5)Cp(CO)2 + SiH3N(CH3)2 → Ru(N(CH3)2)Cp(CO)2 + SiH3CH2CH3 (Cp is cyclopentadienyl, C5H5)", "note": "Its own record has doubts.", "ωB97M-V": 71.1, "PW6B95-D3(BJ)": 69.3, "PBE0-D3(BJ)": 68.5, "r²SCAN-D4": 60.7}, {"member": "Ru(C2H5)Cp(CO)2 + SiH4 → Ru(SiH3)Cp(CO)2 + C2H6 (Cp is cyclopentadienyl, C5H5)", "note": "Its own record has doubts.", "ωB97M-V": -124.5, "PW6B95-D3(BJ)": -127.5, "PBE0-D3(BJ)": -130.8, "r²SCAN-D4": -121.7}, {"member": "Ru(C2H5)Cp(CO)2 + SiHCl3 → Ru(SiCl3)Cp(CO)2 + C2H6 (Cp is cyclopentadienyl, C5H5)", "note": "Its own record has doubts.", "ωB97M-V": -166.4, "PW6B95-D3(BJ)": -165.6, "PBE0-D3(BJ)": -167.7, "r²SCAN-D4": -155.0}, {"member": "Ru(C2H5)Cp(CO)2 + TiCl4 → RuCpCl(CO)2 + Ti(C2H5)Cl3 (Cp is cyclopentadienyl, C5H5)", "ωB97M-V": 44.3, "PW6B95-D3(BJ)": 54.3, "PBE0-D3(BJ)": 58.7, "r²SCAN-D4": 72.4}], "agreement": {"margin": 4.0, "all methods": {"on_each_member's_sign": {"agree": 31, "disagree": 3, "too_close_to_tell": 3}, "on_each_pair's_order": {"agree": 611, "disagree": 13, "too_close_to_tell": 42}}, "PW6B95-D3(BJ) against ωB97M-V": {"on_each_member's_sign": {"agree": 35, "disagree": 0, "too_close_to_tell": 2}, "on_each_pair's_order": {"agree": 634, "disagree": 0, "too_close_to_tell": 32}, "mean_difference": 0.324, "mean_absolute_difference_as_percent_of_the_mean_size": 6.0, "mean_absolute_difference_in_changes_between_members_as_percent_of_their_mean_size": 6.7}, "PBE0-D3(BJ) against ωB97M-V": {"on_each_member's_sign": {"agree": 36, "disagree": 0, "too_close_to_tell": 1}, "on_each_pair's_order": {"agree": 633, "disagree": 2, "too_close_to_tell": 31}, "mean_difference": 2.19, "mean_absolute_difference_as_percent_of_the_mean_size": 6.7, "mean_absolute_difference_in_changes_between_members_as_percent_of_their_mean_size": 7.5}, "r²SCAN-D4 against ωB97M-V": {"on_each_member's_sign": {"agree": 31, "disagree": 3, "too_close_to_tell": 3}, "on_each_pair's_order": {"agree": 614, "disagree": 11, "too_close_to_tell": 41}, "mean_difference": 3.26, "mean_absolute_difference_as_percent_of_the_mean_size": 14.9, "mean_absolute_difference_in_changes_between_members_as_percent_of_their_mean_size": 15.9}}}, {"quantity": "the enthalpy of the fastest path's highest saddle over the free reactants at 298 K, in kJ/mol", "methods_and_checks": ["Single points in def2-TZVPD in PySCF, on ωB97X-D3(BJ) structures (or in a few cases ωB97X-V's) that the learned potential OrbMol-v2 proposed, with harmonic thermal terms. Each is one reaction of free molecules in the gas, which was listed by rule, and the pair may react faster in another way. Against measurements on small molecules, ωB97M-V missed three of our five marks. Its reaction enthalpies are off by 7 kJ/mol on average (8%) in 27 cases with no transition metal, which passed, and by 20 (24%) in 14 with one, which missed. Its 16 rates of abstraction are off threefold on average, which passed. Its 12 other rates are off twentyfold, and their changes between like cases by 106%, which missed. The worst are its only two of transition metals: Ti(NMe2)4 with NH3 is ten million times too slow, for no known reason, and Fe(CO)4 with H2, which changes spin, 20,000 times too fast. Its 20 activation energies are off by 7 kJ/mol (42%), which missed. In that order CCSD(T), which lacks that Ti case, is off by 6%, 16%, elevenfold, eightfold and 21%. Four more cases have no calculated rate. Nearly all the rates are of silanes and germanes, and none is of Mo, W, Ru, Rh or Ir, nor of an exchange between centres, a silylation, an addition to an oxo or a transfer of O."], "members": [{"member": "Ru(C2H5)Cp(CO)2 + Al(CH3)2Cl → RuCpCl(CO)2 + Al(C2H5)(CH3)2 (Cp is cyclopentadienyl, C5H5)", "ωB97M-V": 107.7, "PW6B95-D3(BJ)": 102.5, "PBE0-D3(BJ)": 118.6, "r²SCAN-D4": 122.0}, {"member": "Ru(C2H5)Cp(CO)2 + Al(CH3)3 → Ru(CH3)Cp(CO)2 + Al(C2H5)(CH3)2 (Cp is cyclopentadienyl, C5H5)", "note": "Its own record has doubts.", "ωB97M-V": 131.4, "PW6B95-D3(BJ)": 119.0, "PBE0-D3(BJ)": 123.0, "r²SCAN-D4": 120.3}, {"member": "Ru(C2H5)Cp(CO)2 + AlCl3 → RuCpCl(CO)2 + Al(C2H5)Cl2 (Cp is cyclopentadienyl, C5H5)", "ωB97M-V": 24.8, "PW6B95-D3(BJ)": 24.5, "PBE0-D3(BJ)": 32.4, "r²SCAN-D4": 41.1}, {"member": "Ru(C2H5)Cp(CO)2 + AlH(CH3)2 → RuHCp(CO)2 + Al(C2H5)(CH3)2 (Cp is cyclopentadienyl, C5H5)", "ωB97M-V": 107.3, "PW6B95-D3(BJ)": 94.1, "PBE0-D3(BJ)": 101.4, "r²SCAN-D4": 98.7}, {"member": "Ru(C2H5)Cp(CO)2 + AlH3 → RuHCp(CO)2 + AlH2(C2H5) (Cp is cyclopentadienyl, C5H5)", "ωB97M-V": 95.8, "PW6B95-D3(BJ)": 82.7, "PBE0-D3(BJ)": 89.4, "r²SCAN-D4": 88.0}, {"member": "Ru(C2H5)Cp(CO)2 + AlI3 → RuCpI(CO)2 + Al(C2H5)I2 (Cp is cyclopentadienyl, C5H5)", "ωB97M-V": 12.4, "PW6B95-D3(BJ)": 7.9, "PBE0-D3(BJ)": 13.2, "r²SCAN-D4": 25.9}, {"member": "Ru(C2H5)Cp(CO)2 + BCl3 → RuCpCl(CO)2 + BCl2CH2CH3 (Cp is cyclopentadienyl, C5H5)", "ωB97M-V": 29.0, "PW6B95-D3(BJ)": 33.6, "PBE0-D3(BJ)": 35.2, "r²SCAN-D4": 44.5}, {"member": "Ru(C2H5)Cp(CO)2 + BH3 → RuHCp(CO)2 + BH2CH2CH3 (Cp is cyclopentadienyl, C5H5)", "note": "Its own record has doubts.", "ωB97M-V": 71.0, "PW6B95-D3(BJ)": 65.4, "PBE0-D3(BJ)": 66.0, "r²SCAN-D4": 73.2}, {"member": "Ru(C2H5)Cp(CO)2 + CH3CH(CH3)OH → Ru(CH3CH(CH3)O)Cp(CO)2 + C2H6 (Cp is cyclopentadienyl, C5H5)", "note": "Its own record has doubts.", "ωB97M-V": 150.7, "PW6B95-D3(BJ)": 157.2, "PBE0-D3(BJ)": 143.1, "r²SCAN-D4": 143.6}, {"member": "Ru(C2H5)Cp(CO)2 + CH3OH → Ru(CH3O)Cp(CO)2 + C2H6 (Cp is cyclopentadienyl, C5H5)", "note": "Its own record has doubts.", "ωB97M-V": 151.3, "PW6B95-D3(BJ)": 157.4, "PBE0-D3(BJ)": 143.0, "r²SCAN-D4": 143.2}, {"member": "Ru(C2H5)Cp(CO)2 + CH3SH → Ru(CH3S)Cp(CO)2 + C2H6 (Cp is cyclopentadienyl, C5H5)", "ωB97M-V": 183.7, "PW6B95-D3(BJ)": 180.4, "PBE0-D3(BJ)": 175.6, "r²SCAN-D4": 176.7}, {"member": "Ru(C2H5)Cp(CO)2 + GeH4 → RuHCp(CO)2 + GeH3CH2CH3 (Cp is cyclopentadienyl, C5H5)", "note": "Its own record has doubts.", "ωB97M-V": 193.6, "PW6B95-D3(BJ)": 185.2, "PBE0-D3(BJ)": 179.0, "r²SCAN-D4": 177.5}, {"member": "Ru(C2H5)Cp(CO)2 + H2O2 → Ru(OOH)Cp(CO)2 + C2H6 (Cp is cyclopentadienyl, C5H5)", "ωB97M-V": 155.5, "PW6B95-D3(BJ)": 158.5, "PBE0-D3(BJ)": 151.9, "r²SCAN-D4": 139.3}, {"member": "Ru(C2H5)Cp(CO)2 + HBr → RuCpBr(CO)2 + C2H6 (Cp is cyclopentadienyl, C5H5)", "ωB97M-V": 61.9, "PW6B95-D3(BJ)": 63.2, "PBE0-D3(BJ)": 55.0, "r²SCAN-D4": 56.9}, {"member": "Ru(C2H5)Cp(CO)2 + HCOOH → Ru(HCOO)Cp(CO)2 + C2H6 (Cp is cyclopentadienyl, C5H5)", "note": "Its own record has doubts.", "ωB97M-V": 99.4, "PW6B95-D3(BJ)": 105.0, "PBE0-D3(BJ)": 100.2, "r²SCAN-D4": 97.1}, {"member": "Ru(C2H5)Cp(CO)2 + HCl → RuCpCl(CO)2 + C2H6 (Cp is cyclopentadienyl, C5H5)", "note": "Its own record has doubts.", "ωB97M-V": 76.2, "PW6B95-D3(BJ)": 79.0, "PBE0-D3(BJ)": 73.0, "r²SCAN-D4": 73.0}, {"member": "Ru(C2H5)Cp(CO)2 + HI → RuCpI(CO)2 + C2H6 (Cp is cyclopentadienyl, C5H5)", "ωB97M-V": 60.5, "PW6B95-D3(BJ)": 59.0, "PBE0-D3(BJ)": 49.0, "r²SCAN-D4": 53.3}, {"member": "Ru(C2H5)Cp(CO)2 + PH3 → Ru(PH2)Cp(CO)2 + C2H6 (Cp is cyclopentadienyl, C5H5)", "note": "Its own record has doubts.", "ωB97M-V": 197.1, "PW6B95-D3(BJ)": 187.8, "PBE0-D3(BJ)": 171.5, "r²SCAN-D4": 166.9}, {"member": "Ru(C2H5)Cp(CO)2 + Si2H6 → Ru(SiH3)Cp(CO)2 + SiH3CH2CH3 (Cp is cyclopentadienyl, C5H5)", "note": "Its own record has doubts.", "ωB97M-V": 166.7, "PW6B95-D3(BJ)": 170.1, "PBE0-D3(BJ)": 164.4, "r²SCAN-D4": 172.6}, {"member": "Ru(C2H5)Cp(CO)2 + Si2H6 → RuHCp(CO)2 + CH3CH2SiH2SiH3 (Cp is cyclopentadienyl, C5H5)", "note": "Its own record has doubts.", "ωB97M-V": 164.4, "PW6B95-D3(BJ)": 153.6, "PBE0-D3(BJ)": 147.9, "r²SCAN-D4": 148.9}, {"member": "Ru(C2H5)Cp(CO)2 + SiCl4 → RuCpCl(CO)2 + SiCl3CH2CH3 (Cp is cyclopentadienyl, C5H5)", "note": "Its own record has doubts.", "ωB97M-V": 135.7, "PW6B95-D3(BJ)": 133.8, "PBE0-D3(BJ)": 141.5, "r²SCAN-D4": 151.3}, {"member": "Ru(C2H5)Cp(CO)2 + SiH(CH3)3 → RuHCp(CO)2 + Si(CH2CH3)(CH3)3 (Cp is cyclopentadienyl, C5H5)", "note": "Its own record has doubts.", "ωB97M-V": 185.0, "PW6B95-D3(BJ)": 184.3, "PBE0-D3(BJ)": 177.3, "r²SCAN-D4": 175.5}, {"member": "Ru(C2H5)Cp(CO)2 + SiH2Cl2 → Ru(SiHCl2)Cp(CO)2 + C2H6 (Cp is cyclopentadienyl, C5H5)", "note": "Its own record has doubts.", "ωB97M-V": 154.1, "PW6B95-D3(BJ)": 153.7, "PBE0-D3(BJ)": 146.1, "r²SCAN-D4": 149.0}, {"member": "Ru(C2H5)Cp(CO)2 + SiH2Cl2 → RuHCp(CO)2 + SiHCl2CH2CH3 (Cp is cyclopentadienyl, C5H5)", "note": "Its own record has doubts.", "ωB97M-V": 169.0, "PW6B95-D3(BJ)": 162.6, "PBE0-D3(BJ)": 160.2, "r²SCAN-D4": 168.1}, {"member": "Ru(C2H5)Cp(CO)2 + SiH3N(CH3)2 → Ru(N(CH3)2)Cp(CO)2 + SiH3CH2CH3 (Cp is cyclopentadienyl, C5H5)", "note": "Its own record has doubts.", "ωB97M-V": 245.9, "PW6B95-D3(BJ)": 239.5, "PBE0-D3(BJ)": 233.8, "r²SCAN-D4": 227.1}, {"member": "Ru(C2H5)Cp(CO)2 + SiH4 → Ru(SiH3)Cp(CO)2 + C2H6 (Cp is cyclopentadienyl, C5H5)", "note": "Its own record has doubts.", "ωB97M-V": 155.8, "PW6B95-D3(BJ)": 150.8, "PBE0-D3(BJ)": 137.9, "r²SCAN-D4": 133.1}, {"member": "Ru(C2H5)Cp(CO)2 + SiHCl3 → Ru(SiCl3)Cp(CO)2 + C2H6 (Cp is cyclopentadienyl, C5H5)", "note": "Its own record has doubts.", "ωB97M-V": 143.2, "PW6B95-D3(BJ)": 145.0, "PBE0-D3(BJ)": 136.9, "r²SCAN-D4": 140.0}, {"member": "Ru(C2H5)Cp(CO)2 + TiCl4 → RuCpCl(CO)2 + Ti(C2H5)Cl3 (Cp is cyclopentadienyl, C5H5)", "ωB97M-V": 117.5, "PW6B95-D3(BJ)": 116.6, "PBE0-D3(BJ)": 128.6, "r²SCAN-D4": 140.0}], "agreement": {"margin": 4.0, "all methods": {"on_each_member's_sign": {"agree": 28, "disagree": 0}, "on_each_pair's_order": {"agree": 325, "disagree": 17, "too_close_to_tell": 36}}, "PW6B95-D3(BJ) against ωB97M-V": {"on_each_member's_sign": {"agree": 28, "disagree": 0}, "on_each_pair's_order": {"agree": 349, "disagree": 4, "too_close_to_tell": 25}, "mean_difference": -2.65, "mean_absolute_difference_as_percent_of_the_mean_size": 4.1, "mean_absolute_difference_in_changes_between_members_as_percent_of_their_mean_size": 10.5}, "PBE0-D3(BJ) against ωB97M-V": {"on_each_member's_sign": {"agree": 28, "disagree": 0}, "on_each_pair's_order": {"agree": 349, "disagree": 6, "too_close_to_tell": 23}, "mean_difference": -5.41, "mean_absolute_difference_as_percent_of_the_mean_size": 6.7, "mean_absolute_difference_in_changes_between_members_as_percent_of_their_mean_size": 14.5}, "r²SCAN-D4 against ωB97M-V": {"on_each_member's_sign": {"agree": 28, "disagree": 0}, "on_each_pair's_order": {"agree": 332, "disagree": 14, "too_close_to_tell": 32}, "mean_difference": -3.56, "mean_absolute_difference_as_percent_of_the_mean_size": 8.8, "mean_absolute_difference_in_changes_between_members_as_percent_of_their_mean_size": 22.2}}}]}